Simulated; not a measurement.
{"formula": "SrSAt", "space_group": "C2/m", "property": "band gap", "method": {"name": "HSE06, without phonons or spin–orbit coupling, but for the values that name the coupling", "program": "dft", "known_error": "We have no test against measurement on compounds of Po or At, and in our tests on 56 of Tl, Pb or Bi, HSE06 without spin–orbit coupling missed the measured gap by 0.5 eV on average, and was usually too wide."}, "notes": ["HSE06's band edges were sought on its k-mesh, at points where the ground state's bands lie at or near their edges, and where its own levels pointed to a narrower gap. So a place that symmetry doesn't fix is usually taken from those bands, and is only rough.", "The change that spin–orbit coupling makes to the gap is from HSE06 made self-consistent with it.", "In our tests on 16 gaps under 4 eV, HSE06 with the coupling was 0.2 eV narrower than measured on average, and it can be 1 eV narrower in an ionic crystal.", "Coordinates of k are in the reciprocal axes of the conventional cell.", "The remaining notes are on the crystal's structure and ground state.", "Nearly all the compounds of At from which the hull is built are copies of like elements' compounds, so a missing competing phase is likelier than usual.", "Spin–orbit coupling, left out unless a result names it, is strong in At. In our r²SCAN tests it raised four astatides' formation energies by 0.2 eV per At atom, lowered KAtF₄'s by as much, and narrowed the astatides' gaps by up to 0.9 eV."], "structure": {"cell": {"a": 7.789, "b": 5.206, "c": 11.252, "beta": 104.46}, "sites": [["Sr", "4i", 0.1681, 0, 0.3247], ["S", "4i", 0.4377, 0, 0.5747], ["At", "4i", 0.2568, 0, 0.8482]], "relaxed_in": "r²SCAN+rVV10", "starting_structure": "a guess, made by putting other elements into another crystal's structure, with its cell estimated from like compounds, by learned potentials and a fit to DFT's volumes"}, "values": {"band_gap_eV": 3.42, "gap_type": "indirect", "valence_top_at": "zone-boundary point k = (0.5, 0.5, −0.5)", "conduction_bottom_at": "near k = (0.35, 0, −0.26)", "least_direct_gap_eV": 3.54, "least_direct_gap_at": "zone-boundary point k = (0, 0, 0.5)", "band_gap_with_spin_orbit_eV": 2.78, "gap_type_with_spin_orbit": "indirect, but nearly direct", "least_direct_gap_with_spin_orbit_eV": 2.81}, "ground_state": {"method": "r²SCAN+rVV10", "program": "dft", "energy_above_hull_meV_per_atom": 27, "band_gap_eV": 2.73, "band_gap_with_spin_orbit_eV": 2.23, "magnetic_order": "none"}, "run_times": {"this_property": ["HSE06 single point with band energies, 2 runs (6 atoms): 14 s (42 k-points, bands at 9 k-points) and 24 s (30 k-points, bands at 3 k-points) on 16 vCPUs (Intel Xeon).", "HSE06+SOC single point with band energies (6 atoms, 30 k-points, bands at 3 k-points): 2.7 min on 16 vCPUs (AMD EPYC).", "Together these used 53 vCPU-minutes."]}}